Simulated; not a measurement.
{"material": "Ibam Ba₂ZnAs₂(010) on I4/mmm Ba₃In₂O₆(001)", "family": "junctions of semiconductors and insulators", "design": {"substrate": "Ba3In2O6", "film": "Ba2ZnAs2", "fit": 1}, "method": "One abrupt interface between two stoichiometric slabs in vacuum, at 0 K, with the film strained to the substrate. Indices are on the axes of each space group's standard setting. Each crystal was relaxed beforehand in r²SCAN+rVV10 in VASP. The learned potential PET-MAD ranked its faces and endings, and with D3 chose the arrangement, and but for magnetic metals and some other magnets set the film's thinning and inner displacements and each slab's far face, which DFT holds as they are. r²SCAN+rVV10 in our DFT code (PAW, 480 eV, dipole correction) relaxed up to 6 Å on each side of the interface, and the same atoms of each slab alone, for up to three pairs of endings. The values are those of the pair with the highest work of separation less the cost of its two cuts, which is the potential's less what the bare slabs gain in DFT. Band edges are those of the unstrained bulk crystals in HSE06, plus any spin–orbit shift from r²SCAN in VASP, lined up by the atoms' potentials in each slab's middle, and followed to the interface along any field there.", "check_against_measurements": {"summary": "The valence offsets were compared with published measurements on 103 pairs, whatever face was measured, and the conduction offsets on 40, many of them derived from measured gaps. They were 0.91 and 0.93 eV off (root mean square). Half of the valence offsets were within 0.38 eV, but 19 missed by over 1 eV, and the worst by 3.9 eV. Sorted afterwards, those with a face that is said to be made neutral by a partly filled plane, or with a warning of a field, did no better than predicting no change, and those with a gap of over 6 eV were about 1.2 eV off. The work and the dipole are unchecked. About a fifth of the library was added after this comparison: most of its magnets, ordered alloys and semimetals, every crystal of over 24 atoms, and those with Pr, Nd or a noble gas.", "properties": {"valence offset": {"bar": "missed, with a mean error in a change of 0.92 eV, against a bar of 0.35 and 1.76 for predicting no change", "least_change_taken_as_resolved": "0.95 eV"}, "conduction offset": {"bar": "missed, with a mean error in a change of 0.70 eV, against a bar of 0.35 and 1.42 for predicting no change", "least_change_taken_as_resolved": "0.95 eV"}}}, "known_limit": "Our DFT code often warns that a k-mesh, which is shifted off Γ, lacks the crystal's symmetry. For 107 bulk crystals with that warning, the HSE06 gaps were within 0.1 eV of VASP's. Its effect on the slabs is untested.", "warnings": ["Nothing tests how far the two crystals would react in time, or whether this interface could be grown. Other faces, endings or oxygen contents can give very different values."], "caution": "Some of these results are doubtful; see the notes after them.", "substrate": {"formula": "Ba3In2O6", "space_group": "I4/mmm", "lattice_lengths_A": [4.193, 4.193, 21.545], "face": "(001)", "cells_in_the_ending": 1, "outer_planes_before_relaxing": "O, Ba at 0.3 Å, In at 2.1 Å, O₂ at 2.5 Å", "on_the_relaxed_bare_face": "each element's outermost atom lies at a depth of 0.0 Å for O, 0.3 Å for Ba and 2.1 Å for In", "hse06_gap_eV": 2.12, "r2scan_rvv10_gap_without_spin_orbit_coupling_eV": 1.33, "spin_orbit_coupling_included": true, "bare_ionisation_energy_eV": 5.05, "bare_electron_affinity_eV": 2.93}, "film": {"formula": "Ba2ZnAs2", "space_group": "Ibam", "lattice_lengths_A": [6.881, 13.437, 6.543], "face": "(010)", "cells_in_the_ending": 1, "outer_planes_before_relaxing": "Ba₂, As₂ at 0.4 Å, Zn₂ at 1.9 Å", "on_the_relaxed_bare_face": "each element's outermost atom lies at a depth of 0.0 Å for Ba, 0.5 Å for As and 1.9 Å for Zn", "note": "The lattice lengths are the unstrained crystal's, and the bare levels the strained film's.", "hse06_gap_eV": 1.12, "r2scan_rvv10_gap_without_spin_orbit_coupling_eV": 0.87, "spin_orbit_coupling_included": true, "bare_ionisation_energy_eV": 2.86, "bare_electron_affinity_eV": 1.74}, "fit": "2 cells of Ba₂ZnAs₂(010) on 5 of Ba₃In₂O₆(001), with [10-1] along [2-10], in 87.9 Å² and 245 atoms; the film is strained by +1.3% and −3.6% in the plane and +1.2% along its normal", "values": {"valence_offset_eV": 2.12, "conduction_offset_eV": 1.12, "work_of_separation_J_per_m2": 0.64, "shortest_distance_across_A": 2.63, "interface_dipole_eV": -0.07, "alignment": "a broken gap (type III), with the lower conduction edge in Ba₃In₂O₆ and the higher valence edge in Ba₂ZnAs₂"}, "standard_errors": {"valence_offset_eV": 0.2, "conduction_offset_eV": 0.2, "interface_dipole_eV": 0.2}, "definitions": {"valence_offset_eV": "The film's valence edge less the substrate's.", "conduction_offset_eV": "The film's conduction edge less the substrate's.", "work_of_separation_J_per_m2": "The energy to part the interface into two relaxed slabs, with the film still strained.", "shortest_distance_across_A": "The shortest distance between an atom of the substrate and one of the film.", "interface_dipole_eV": "How far joining raises the film's levels against the substrate's, from where a common vacuum level puts them.", "standard_errors": "Rough allowances for tied endings, a field in a slab, charge in r²SCAN's bands or a semimetal's gap on the k-mesh. They aren't statistical, and leave out the method's own error."}, "search": ["the learned potential PET-MAD, with D3's dispersion, relaxed 32 placings, and has a work of separation of 0.72 J/m² for this one", "Ba₃In₂O₆ ends, before relaxing and in one cell of its face, in O, Ba at 0.3 Å, In at 2.1 Å, O₂ at 2.5 Å", "Ba₂ZnAs₂ ends, before relaxing and in one cell of its face, in Ba₂, As₂ at 0.4 Å, Zn₂ at 1.9 Å"], "other_endings": [], "bonding": "shortest distance across 2.63 Å (Ba–O, the film's atom first); contacts within 1.17 times their covalent radii and 0.7 Å of both atoms' shortest: Ba–O 4.6 per nm² at 2.63–2.69 Å, As–Ba 2.3 per nm² at 3.46–3.89 Å", "structure": {"cell_A": [[4.193, 8.385, 0.0], [-8.385, 4.193, 0.0], [0.0, 0.0, 71.68]], "symbols": "O Ba In O O Ba O O In Ba O O Ba In O O Ba O O In Ba O O Ba In O O Ba O O In Ba O O Ba In O O Ba O O In Ba O O Ba In O O Ba O O In Ba O O Ba In O O Ba O O In Ba O O Ba In O O Ba O O In Ba O O Ba In O O Ba O O In Ba O O Ba In O O Ba O O In Ba O O Ba In O O Ba O O In Ba O O Ba In O O Ba O O In Ba O O Ba In O O Ba O O In Ba O O Ba In O O Ba O O In Ba O O Ba In O O Ba O O In Ba O O Ba In O O Ba O O In Ba O Ba Ba As As Zn Zn As As Ba Ba Ba Ba As As Zn Zn As As Ba Ba Ba Ba As As Zn Zn As As Ba Ba Ba Ba As As Zn Zn As As Ba Ba Ba Ba As As Zn Zn As As Ba Ba Ba Ba As As Zn Zn As As Ba Ba Ba Ba As As Zn Zn As As Ba Ba Ba Ba As As Zn Zn As As Ba Ba", "substrate_atoms": 165, "positions_from_the_learned_potential_A": [[-2.1, 6.29, 7.4], [-4.19, 4.19, 7.72], [-2.1, 6.29, 9.46], [-2.1, 4.19, 9.86], [-4.19, 6.29, 9.86], [-4.19, 4.19, 11.67], [-2.1, 4.19, 13.48], [-4.19, 6.29, 13.48], [-2.1, 6.29, 13.88], [-4.19, 4.19, 15.62], [-2.1, 6.29, 15.96], [-4.19, 4.19, 18.17], [-2.1, 6.29, 18.51], [-0.0, 8.39, 20.25], [-4.19, 6.29, 20.65], [-2.1, 4.19, 20.65], [-2.1, 6.29, 22.45], [-4.19, 6.29, 24.26], [-2.1, 4.19, 24.26], [-4.19, 4.19, 24.65], [-2.1, 6.29, 26.4], [-0.0, 8.39, 26.73], [-2.1, 6.29, 28.94], [-4.19, 4.19, 29.28], [-2.1, 6.29, 31.02], [-2.1, 4.19, 31.42], [-4.19, 6.29, 31.42], [-4.16, 4.22, 33.16], [-2.12, 4.26, 35.12], [-4.17, 6.37, 35.44], [-2.01, 6.32, 35.5], [-0.01, 8.59, 36.96], [-1.64, 6.55, 37.56], [-2.1, 10.49, 7.4], [-4.19, 8.38, 7.72], [-2.1, 10.48, 9.46], [-2.1, 8.39, 9.86], [-4.19, 10.48, 9.86], [-4.19, 8.38, 11.67], [-2.1, 8.39, 13.48], [-4.19, 10.48, 13.48], [-2.1, 10.48, 13.88], [-4.19, 8.39, 15.62], [-2.1, 10.48, 15.96], [-4.19, 8.39, 18.17], [-2.1, 10.48, 18.51], [-4.19, 4.19, 20.25], [-4.19, 10.48, 20.65], [-2.1, 8.39, 20.65], [-2.1, 10.48, 22.45], [-4.19, 10.48, 24.26], [-2.1, 8.39, 24.26], [-4.19, 8.39, 24.65], [-2.1, 10.48, 26.4], [-4.19, 4.19, 26.73], [-2.1, 10.48, 28.94], [-4.19, 8.39, 29.28], [-2.1, 10.48, 31.02], [-2.1, 8.39, 31.42], [-4.19, 10.48, 31.42], [-4.21, 8.37, 33.2], [-2.06, 8.41, 35.02], [-4.21, 10.48, 35.06], [-2.07, 10.55, 35.2], [-4.33, 4.27, 37.04], [-1.97, 10.62, 37.25], [-6.29, 6.29, 7.4], [-4.19, 12.58, 7.72], [-6.29, 6.29, 9.46], [-6.29, 4.19, 9.86], [-0.0, 2.1, 9.86], [4.19, 8.38, 11.67], [-6.29, 4.19, 13.48], [-0.0, 2.1, 13.48], [-6.29, 6.29, 13.88], [0.0, 0.0, 15.62], [-6.29, 6.29, 15.96], [-8.39, 4.19, 18.17], [-6.29, 6.29, 18.51], [-4.19, 8.39, 20.25], [-0.0, 2.1, 20.65], [-6.29, 4.19, 20.65], [-6.29, 6.29, 22.45], [-0.0, 2.1, 24.26], [-6.29, 4.19, 24.26], [-8.39, 4.19, 24.65], [-6.29, 6.29, 26.4], [-4.19, 8.39, 26.73], [-6.29, 6.29, 28.94], [0.0, 0.0, 29.28], [-6.29, 6.29, 31.02], [-6.29, 4.19, 31.42], [-0.0, 2.1, 31.42], [-0.02, 0.03, 33.19], [-6.26, 4.28, 34.91], [-0.08, 2.09, 35.13], [-6.35, 6.32, 35.55], [-3.82, 8.48, 37.2], [-6.67, 5.98, 37.61], [2.09, 6.29, 7.4], [0.0, 4.19, 7.72], [2.1, 6.29, 9.46], [2.1, 4.19, 9.86], [-0.0, 6.29, 9.86], [-0.0, 4.19, 11.67], [2.1, 4.19, 13.48], [-0.0, 6.29, 13.48], [2.1, 6.29, 13.88], [-0.0, 4.19, 15.62], [2.1, 6.29, 15.96], [0.0, 4.19, 18.17], [2.1, 6.29, 18.51], [4.19, 8.39, 20.25], [-0.0, 6.29, 20.65], [2.1, 4.19, 20.65], [2.1, 6.29, 22.45], [-0.0, 6.29, 24.26], [2.1, 4.19, 24.26], [0.0, 4.19, 24.65], [2.1, 6.29, 26.4], [4.19, 8.39, 26.73], [2.1, 6.29, 28.94], [-0.0, 4.19, 29.28], [2.1, 6.29, 31.02], [2.1, 4.19, 31.42], [-0.0, 6.29, 31.42], [-0.01, 4.19, 33.2], [-6.32, 8.3, 34.93], [0.06, 6.3, 35.01], [2.08, 6.15, 35.54], [-4.23, 12.36, 37.13], [2.27, 5.72, 37.6], [-2.1, 2.1, 7.4], [0.0, 8.38, 7.72], [-2.1, 2.1, 9.46], [2.1, 8.39, 9.86], [-0.0, 10.48, 9.86], [-0.0, 8.38, 11.67], [2.1, 8.39, 13.48], [0.0, 10.48, 13.48], [-2.1, 2.1, 13.88], [-0.0, 8.39, 15.62], [-2.1, 2.1, 15.96], [0.0, 8.39, 18.17], [-2.1, 2.1, 18.51], [-0.0, 4.19, 20.25], [0.0, 10.48, 20.65], [2.1, 8.39, 20.65], [-2.1, 2.1, 22.45], [0.0, 10.48, 24.26], [2.1, 8.39, 24.26], [0.0, 8.39, 24.65], [-2.1, 2.1, 26.4], [-0.0, 4.19, 26.73], [-2.1, 2.1, 28.94], [-0.0, 8.39, 29.28], [-2.1, 2.1, 31.02], [2.1, 8.39, 31.42], [0.0, 10.48, 31.42], [0.02, 8.35, 33.15], [2.11, 8.33, 35.41], [-4.15, 2.09, 34.86], [-2.13, 2.14, 35.49], [-0.12, 4.08, 37.26], [-2.5, 2.38, 37.55], [2.29, 8.1, 64.28], [-0.31, 3.74, 64.28], [-5.58, 8.97, 63.8], [-7.11, 4.97, 63.8], [0.99, 5.92, 62.35], [-6.35, 6.97, 62.35], [0.23, 3.92, 60.95], [1.74, 7.92, 60.95], [-7.74, 4.76, 60.47], [-4.96, 9.18, 60.47], [0.28, 3.94, 57.52], [1.7, 7.9, 57.52], [-7.7, 4.78, 57.08], [-4.98, 9.15, 57.08], [-3.2, 8.01, 55.62], [-4.25, 11.16, 55.63], [2.35, 8.1, 54.17], [-0.37, 3.74, 54.16], [-5.63, 8.95, 53.72], [-7.06, 4.99, 53.72], [2.38, 8.13, 50.73], [-0.39, 3.71, 50.73], [-5.61, 8.97, 50.28], [-7.08, 4.95, 50.28], [1.0, 5.92, 48.82], [-6.35, 6.97, 48.83], [0.26, 3.91, 47.37], [1.72, 7.93, 47.37], [-7.73, 4.75, 46.92], [-4.96, 9.18, 46.92], [0.28, 3.99, 43.99], [1.69, 7.91, 43.92], [-7.69, 4.79, 43.54], [-5.02, 9.24, 43.51], [-1.08, 1.75, 42.12], [-2.2, 4.87, 42.13], [2.4, 8.21, 40.63], [-0.35, 3.79, 40.75], [-5.77, 9.25, 40.11], [-6.96, 5.23, 40.14], [-4.0, 6.01, 64.28], [-2.41, 10.03, 64.28], [-3.49, 2.68, 63.8], [-0.82, 7.06, 63.8], [-5.3, 3.83, 62.35], [-0.06, 9.07, 62.35], [-1.86, 10.21, 60.95], [-4.55, 5.82, 60.95], [-1.45, 6.86, 60.47], [-2.86, 2.89, 60.47], [-1.82, 10.22, 57.52], [-4.58, 5.8, 57.52], [-1.42, 6.88, 57.08], [-2.89, 2.86, 57.08], [-1.1, 1.72, 55.62], [-2.15, 4.87, 55.63], [-3.94, 6.0, 54.17], [-2.47, 10.02, 54.16], [-3.54, 2.66, 53.72], [-0.77, 7.08, 53.72], [-3.91, 6.03, 50.73], [-2.49, 10.0, 50.73], [-3.51, 2.68, 50.28], [-0.79, 7.05, 50.28], [-5.29, 3.82, 48.82], [-0.06, 9.06, 48.83], [-1.84, 10.2, 47.37], [-4.56, 5.83, 47.37], [-1.44, 6.85, 46.92], [-2.87, 2.89, 46.92], [-1.81, 10.21, 43.91], [-4.61, 5.85, 43.98], [-1.48, 6.89, 43.55], [-2.88, 2.87, 43.55], [-3.3, 8.07, 42.04], [-4.17, 11.24, 42.02], [-3.97, 5.98, 40.69], [-2.5, 9.96, 40.59], [-3.36, 2.57, 40.06], [-1.02, 6.96, 40.06]], "relaxed_positions_A": [[-2.1, 6.29, 7.4], [-4.19, 4.19, 7.72], [-2.1, 6.29, 9.46], [-2.1, 4.19, 9.86], [-4.19, 6.29, 9.86], [-4.19, 4.19, 11.67], [-2.1, 4.19, 13.48], [-4.19, 6.29, 13.48], [-2.1, 6.29, 13.88], [-4.19, 4.19, 15.62], [-2.1, 6.29, 15.96], [-4.19, 4.19, 18.17], [-2.1, 6.29, 18.51], [0.0, 8.39, 20.25], [-4.19, 6.29, 20.65], [-2.1, 4.19, 20.65], [-2.1, 6.29, 22.45], [-4.19, 6.29, 24.26], [-2.1, 4.19, 24.26], [-4.19, 4.19, 24.65], [-2.1, 6.29, 26.4], [0.0, 8.39, 26.73], [-2.1, 6.29, 28.94], [-4.19, 4.19, 29.28], [-2.1, 6.29, 31.02], [-2.1, 4.19, 31.42], [-4.19, 6.29, 31.42], [-4.16, 4.23, 33.17], [-2.12, 4.26, 35.09], [-4.17, 6.37, 35.44], [-2.0, 6.31, 35.49], [0.0, 8.59, 36.99], [-1.64, 6.54, 37.55], [-2.1, 10.49, 7.4], [-4.19, 8.38, 7.72], [-2.1, 10.48, 9.46], [-2.1, 8.39, 9.86], [-4.19, 10.48, 9.86], [-4.19, 8.38, 11.67], [-2.1, 8.39, 13.48], [-4.19, 10.48, 13.48], [-2.1, 10.48, 13.88], [-4.19, 8.39, 15.62], [-2.1, 10.48, 15.96], [-4.19, 8.39, 18.17], [-2.1, 10.48, 18.51], [-4.19, 4.19, 20.25], [-4.19, 10.48, 20.65], [-2.1, 8.39, 20.65], [-2.1, 10.48, 22.45], [-4.19, 10.48, 24.26], [-2.1, 8.39, 24.26], [-4.19, 8.39, 24.65], [-2.1, 10.48, 26.4], [-4.19, 4.19, 26.73], [-2.1, 10.48, 28.94], [-4.19, 8.39, 29.28], [-2.1, 10.48, 31.02], [-2.1, 8.39, 31.42], [-4.19, 10.48, 31.42], [-4.2, 8.37, 33.22], [-2.07, 8.4, 35.01], [-4.21, 10.48, 35.05], [-2.07, 10.55, 35.19], [-4.33, 4.28, 37.07], [-1.96, 10.61, 37.24], [-6.29, 6.29, 7.4], [-4.19, 12.58, 7.72], [-6.29, 6.29, 9.46], [-6.29, 4.19, 9.86], [-0.0, 2.1, 9.86], [4.19, 8.38, 11.67], [-6.29, 4.19, 13.48], [0.0, 2.1, 13.48], [-6.29, 6.29, 13.88], [0.0, 0.0, 15.62], [-6.29, 6.29, 15.96], [-8.39, 4.19, 18.17], [-6.29, 6.29, 18.51], [-4.19, 8.39, 20.25], [0.0, 2.1, 20.65], [-6.29, 4.19, 20.65], [-6.29, 6.29, 22.45], [0.0, 2.1, 24.26], [-6.29, 4.19, 24.26], [-8.39, 4.19, 24.65], [-6.29, 6.29, 26.4], [-4.19, 8.39, 26.73], [-6.29, 6.29, 28.94], [0.0, 0.0, 29.28], [-6.29, 6.29, 31.02], [-6.29, 4.19, 31.42], [0.0, 2.1, 31.42], [-0.03, 0.02, 33.21], [-6.26, 4.29, 34.89], [-0.08, 2.08, 35.11], [-6.35, 6.32, 35.54], [-3.82, 8.48, 37.2], [-6.68, 5.99, 37.6], [2.09, 6.29, 7.4], [0.0, 4.19, 7.72], [2.1, 6.29, 9.46], [2.1, 4.19, 9.86], [-0.0, 6.29, 9.86], [-0.0, 4.19, 11.67], [2.1, 4.19, 13.48], [0.0, 6.29, 13.48], [2.1, 6.29, 13.88], [0.0, 4.19, 15.62], [2.1, 6.29, 15.96], [0.0, 4.19, 18.17], [2.1, 6.29, 18.51], [4.19, 8.39, 20.25], [0.0, 6.29, 20.65], [2.1, 4.19, 20.65], [2.1, 6.29, 22.45], [0.0, 6.29, 24.26], [2.1, 4.19, 24.26], [0.0, 4.19, 24.65], [2.1, 6.29, 26.4], [4.19, 8.39, 26.73], [2.1, 6.29, 28.94], [0.0, 4.19, 29.28], [2.1, 6.29, 31.02], [2.1, 4.19, 31.42], [0.0, 6.29, 31.42], [-0.01, 4.19, 33.22], [-6.31, 8.3, 34.91], [0.06, 6.3, 34.97], [2.08, 6.14, 35.53], [-4.24, 12.38, 37.13], [2.25, 5.71, 37.58], [-2.1, 2.1, 7.4], [0.0, 8.38, 7.72], [-2.1, 2.1, 9.46], [2.1, 8.39, 9.86], [-0.0, 10.48, 9.86], [-0.0, 8.38, 11.67], [2.1, 8.39, 13.48], [0.0, 10.48, 13.48], [-2.1, 2.1, 13.88], [0.0, 8.39, 15.62], [-2.1, 2.1, 15.96], [0.0, 8.39, 18.17], [-2.1, 2.1, 18.51], [0.0, 4.19, 20.25], [0.0, 10.48, 20.65], [2.1, 8.39, 20.65], [-2.1, 2.1, 22.45], [0.0, 10.48, 24.26], [2.1, 8.39, 24.26], [0.0, 8.39, 24.65], [-2.1, 2.1, 26.4], [0.0, 4.19, 26.73], [-2.1, 2.1, 28.94], [0.0, 8.39, 29.28], [-2.1, 2.1, 31.02], [2.1, 8.39, 31.42], [0.0, 10.48, 31.42], [0.02, 8.35, 33.17], [2.1, 8.33, 35.39], [-4.15, 2.08, 34.83], [-2.13, 2.14, 35.47], [-0.11, 4.08, 37.29], [-2.49, 2.38, 37.53], [2.27, 8.13, 64.3], [-0.33, 3.77, 64.3], [-5.6, 9.0, 63.82], [-7.13, 5.0, 63.82], [0.97, 5.95, 62.38], [-6.37, 7.0, 62.37], [0.21, 3.95, 60.97], [1.73, 7.95, 60.97], [-7.75, 4.79, 60.49], [-4.98, 9.21, 60.49], [0.26, 3.96, 57.55], [1.69, 7.93, 57.54], [-7.72, 4.81, 57.1], [-5.0, 9.18, 57.1], [-3.22, 8.04, 55.64], [-4.27, 11.19, 55.65], [2.33, 8.13, 54.19], [-0.39, 3.76, 54.18], [-5.65, 8.98, 53.74], [-7.08, 5.01, 53.74], [2.36, 8.16, 50.75], [-0.41, 3.74, 50.75], [-5.63, 9.0, 50.3], [-7.1, 4.98, 50.3], [0.98, 5.95, 48.84], [-6.36, 7.0, 48.85], [0.24, 3.94, 47.39], [1.71, 7.96, 47.39], [-7.75, 4.78, 46.95], [-4.98, 9.21, 46.95], [0.26, 3.98, 43.99], [1.68, 7.91, 43.93], [-7.69, 4.8, 43.53], [-5.03, 9.23, 43.51], [-1.08, 1.74, 42.12], [-2.22, 4.86, 42.11], [2.37, 8.2, 40.6], [-0.34, 3.78, 40.72], [-5.76, 9.23, 40.12], [-6.99, 5.21, 40.15], [-4.02, 6.04, 64.3], [-2.43, 10.06, 64.3], [-3.51, 2.71, 63.82], [-0.84, 7.09, 63.82], [-5.31, 3.86, 62.38], [-0.08, 9.1, 62.37], [-1.88, 10.24, 60.97], [-4.56, 5.85, 60.97], [-1.47, 6.89, 60.49], [-2.88, 2.92, 60.49], [-1.83, 10.25, 57.55], [-4.6, 5.83, 57.54], [-1.43, 6.91, 57.1], [-2.9, 2.89, 57.1], [-1.12, 1.75, 55.64], [-2.17, 4.9, 55.65], [-3.96, 6.03, 54.19], [-2.49, 10.05, 54.18], [-3.55, 2.69, 53.74], [-0.79, 7.11, 53.74], [-3.93, 6.06, 50.75], [-2.51, 10.03, 50.75], [-3.53, 2.71, 50.3], [-0.81, 7.08, 50.3], [-5.31, 3.85, 48.84], [-0.08, 9.09, 48.85], [-1.86, 10.23, 47.39], [-4.58, 5.86, 47.39], [-1.46, 6.88, 46.95], [-2.88, 2.92, 46.95], [-1.83, 10.22, 43.92], [-4.6, 5.86, 43.98], [-1.46, 6.89, 43.52], [-2.9, 2.87, 43.54], [-3.29, 8.07, 42.02], [-4.19, 11.24, 42.02], [-3.99, 5.99, 40.65], [-2.5, 9.99, 40.55], [-3.35, 2.57, 40.06], [-1.01, 6.96, 40.07]], "largest_force_eV_per_A": 0.024}, "notes_on_the_results": {"warnings": ["In r²SCAN's narrower gaps the two crystals' bands overlap, so charge that passes between them may make the offsets too small."]}, "run_times": ["structure search with the learned potential PET-MAD and D3 (245 atoms): 427 s on 16 vCPUs (AMD EPYC).", "r²SCAN+rVV10 potentials and edges of a bulk crystal in our DFT code, 2 runs (10 to 11 atoms): 11 to 12 s each on 16 vCPUs (AMD EPYC).", "HSE06 band edges of a bulk crystal in our DFT code, 2 runs (10 to 11 atoms): 8 to 13 s each on 16 vCPUs (AMD EPYC).", "r²SCAN+rVV10 relaxation of a slab in our DFT code, 3 runs (80 to 245 atoms): 140 to 1,010 s each on 16 vCPUs (Intel Xeon).", "r²SCAN+rVV10 single point of a slab in our DFT code, 3 runs (80 to 245 atoms): 68 to 425 s each on 16 vCPUs (Intel Xeon)."]}